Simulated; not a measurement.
{"formula": "Lu7YO12", "space_group": "I2_12_12_1", "property": "lattice thermal conductivity", "of": {"temperature_K": 300}, "method": {"name": "the phonons' Boltzmann equation with three-phonon, four-phonon and isotope scattering, and wave-like tunnelling between branches, on forces from r²SCAN", "program": "The DFT code, phono3py 4.13 and FourPhonon 1.3, with our own scripts for the force constants", "known_error": "In our test of r²SCAN near 300 K on 44 crystals that are bonded in three dimensions, it lay typically 13% above single crystals' measured values and 50% above polycrystals', and one in ten was off by a factor of 2."}, "notes": ["Lu and Y are ordered here on sites with like surroundings, over which a real sample may mix them at random. The conductivity is the ordered model's. Scattering by disorder is left out, so the disordered alloy's may be several times lower, above all where it mixes unlike masses.", "The conductivity is a mean over directions, for the perfect lattice as it is at 0 K, whether or not that survives to this temperature.", "The force constants were fitted to the forces in 70 randomly displaced supercells, with Born charges found by perturbation theory with r²SCAN.", "The strongest bonds set the cubic forces' share, which says little of a loosely held atom.", "The carriers' medians are weighted by the heat that each mode carries, and that of the free path needn't be the product of the other two. These medians follow whichever modes still carry the heat, so more scattering can raise them.", "Branches are counted from the lowest at each wavevector.", "The phonons' mesh has 250 wavevectors, and a listed mode's share of the heat is that of all its equivalent wavevectors together. The modes nearest Γ also stand for the longer waves that the mesh misses, so their shares, and those of the lowest frequencies, depend on the mesh.", "Tunnelling between branches is in the conductivity, and is left out of the shares of the heat and of the medians.", "An element's sites are numbered in the order in which the structure lists them.", "Wavevectors q are in the reciprocal axes of the conventional cell.", "The remaining notes are on the crystal's structure and ground state.", "The gap in r²SCAN is typically 20 to 30% too narrow, by our tests."], "structure": {"cell": {"a": 10.386, "b": 10.392, "c": 10.393}, "sites": [["Lu", "4a", 0.2159, 0, 0.25], ["Lu", "4a", 0.718, 0, 0.25], ["Lu", "4b", 0.25, 0.2831, 0], ["Lu", "4b", 0.25, 0.7843, 0], ["Lu", "4c", 0, 0.25, 0.2169], ["Lu", "8d", 0.0008, 0.4998, 0.4985], ["Y", "4c", 0, 0.25, 0.7176], ["O", "8d", 0.0972, 0.1418, 0.3698], ["O", "8d", 0.0993, 0.3604, 0.8722], ["O", "8d", 0.1296, 0.4019, 0.1426], ["O", "8d", 0.1312, 0.0945, 0.6393], ["O", "8d", 0.1413, 0.1302, 0.0976], ["O", "8d", 0.1431, 0.3704, 0.5971]], "relaxed_in": "r²SCAN", "starting_structure": "a guess, made by putting other elements into another crystal's structure, and relaxing or resizing it with learned potentials"}, "values": {"conductivity_W_per_m_K": 12, "conductivity_by_axis_W_per_m_K": {"a": 12, "b": 12, "c": 12}, "isotopically_pure_conductivity_W_per_m_K": 12, "conductivity_in_100_nm_grains_W_per_m_K": 5.1, "conductivity_by_axis_within_one_100_nm_grain_W_per_m_K": {"a": 5.0, "b": 5.2, "c": 5.1}, "frequency_below_which_heat_is_carried_in_100_nm_grains_cm-1": {"50%": 66, "90%": 135}, "percent_of_heat_by_the_lowest_three_branches_in_100_nm_grains": 59, "lattice_thermal_diffusivity_mm2_per_s": 4.9, "isochoric_heat_capacity_MJ_per_m3_K": 2.39, "heat_carriers": {"median_free_path_nm": 150, "median_speed_km_per_s": 2.6, "median_lifetime_ps": 52, "percent_of_heat_capacity_that_carries_half_the_heat": 0.48}, "frequency_below_which_heat_is_carried_cm-1": {"50%": 48, "90%": 96}, "percent_of_heat_by_frequency_cm-1": {"0 to 40": 39, "40 to 60": 31, "60 to 80": 13, "80 to 100": 8, "100 to 120": 3, "120 to 140": 2, "over 140": 4}, "percent_of_heat_by_branch": {"1": 28, "2": 23, "3": 29, "4": 2, "5": 3, "6": 1, "7 to 120": 14}, "modes_that_carry_the_most_heat": [{"branch": 3, "at": "q = (0, 1/5, 0)", "equivalent_wavevectors": 2, "frequency_cm-1": 33, "speed_km_per_s": 5.2, "lifetime_ps": 140, "percent_of_heat": 3.6}, {"branch": 3, "at": "q = (0, 0, 1/5)", "equivalent_wavevectors": 2, "frequency_cm-1": 34, "speed_km_per_s": 5.2, "lifetime_ps": 130, "percent_of_heat": 3.4}, {"branch": 3, "at": "q = (1/5, 0, 0)", "equivalent_wavevectors": 2, "frequency_cm-1": 33, "speed_km_per_s": 5.1, "lifetime_ps": 130, "percent_of_heat": 3.3}, {"branch": 3, "at": "q = (1/5, 1/5, 1/5)", "equivalent_wavevectors": 8, "frequency_cm-1": 60, "speed_km_per_s": 5.1, "lifetime_ps": 36, "percent_of_heat": 2.9}, {"branch": 3, "at": "q = (1/5, 1/5, 0)", "equivalent_wavevectors": 4, "frequency_cm-1": 49, "speed_km_per_s": 5.2, "lifetime_ps": 56, "percent_of_heat": 2.5}, {"branch": 3, "at": "q = (1/5, 0, 1/5)", "equivalent_wavevectors": 4, "frequency_cm-1": 48, "speed_km_per_s": 5.1, "lifetime_ps": 56, "percent_of_heat": 2.5}, {"branch": 3, "at": "q = (0, 1/5, 1/5)", "equivalent_wavevectors": 4, "frequency_cm-1": 48, "speed_km_per_s": 5.1, "lifetime_ps": 56, "percent_of_heat": 2.5}, {"branch": 1, "at": "q = (1/5, 1/5, 0)", "equivalent_wavevectors": 4, "frequency_cm-1": 24, "speed_km_per_s": 2.5, "lifetime_ps": 210, "percent_of_heat": 2.3}], "heat_capacity_weighted_anharmonic_linewidth_percent_of_frequency": 1.3, "cubic_forces_at_classical_thermal_displacements_percent_of_harmonic": 14, "four_phonon_percent_of_heat_carrying_phonons_scattering": 2, "tunnelling_percent_of_conductivity": 5}, "ground_state": {"method": "r²SCAN", "program": "dft", "energy_above_hull_meV_per_atom": 2, "magnetic_order": "none"}, "notes_on_the_results": {"notes": ["The conductivity would be 2% higher without four-phonon scattering, and unchanged in the relaxation-time approximation.", "Our own correction for the longest sound waves, which phono3py's mesh samples poorly, gives 16% of the conductivity.", "The grains' walls are taken to scatter every phonon. The conductivity in grains includes 0.59 W/(m K) of tunnelling, which was calculated again with the walls' scattering added to the modes' widths. The values by axis within one grain include tunnelling.", "Tunnelling isn't calculated again for the mean values without four-phonon scattering and with one isotope of each element, but is held at 0.57 W/(m K).", "By the fitted force constants, the lowest optical mode at Γ is 84 cm⁻¹, with 95% of its kinetic energy on Lu (72% on Lu6); and the lowest mode of the waves that double the cell, at q = (1/2, 0, 1/2), is 55 cm⁻¹, with 91% of its kinetic energy on Lu (25% on Lu6 and 21% on Lu5). A mode can be low because its atoms are heavy, so these shares needn't show which atom is held most loosely.", "A separate calculation of its harmonic spectrum, by frozen waves, found no imaginary mode at its own wavevectors."]}, "run_times": {"this_property": ["Drawing of randomly displaced supercells: 6 s on 4 vCPUs (Intel Xeon).", "r²SCAN single point, 74 runs: from 13 s (120 atoms, 2 k-points) to 3.2 min (200 atoms, 2 k-points) on 16 vCPUs, summing to 71 min.", "r²SCAN DFPT permittivity and Born charges with their ground state (40 atoms, 3×3×3 k-mesh, further k-points of its own for the field's response): 1.8 min on 16 vCPUs (Intel Xeon).", "phono3py and FourPhonon, phonon Boltzmann transport with three-phonon scattering and randomly sampled four-phonon processes, after a fit of force constants to given forces (40 atoms, 250 three-phonon q-points): 16 min on 16 vCPUs (Intel Xeon).", "Together these used 23 vCPU-hours."]}}